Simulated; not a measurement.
{"formula": "K3Na2LiPoO6", "space_group": "Cc", "property": "Bader charges", "method": {"name": "r²SCAN, with Bader's analysis of the density", "program": "our DFT code", "known_error": "In our tests on over 100 crystals, our DFT code's and VASP's mean charges of an element differed by 0.01 e in the median, and by about 0.3 e at most, in perchlorates, where our DFT code's match a calculation with all the electrons."}, "notes": ["Sites are numbered by element in the order of the structure's list, and are given only where an element's atoms differ by 0.05 e or more.", "A Bader charge is not an oxidation state: in a salt it's usually smaller, and in an alloy it also counts how the atoms share the space.", "Our own script averages the atoms' charges, and gives any maximum of the density on a bond between two like atoms of a non-metal or metalloid to those atoms.", "The values leave out spin–orbit coupling.", "The remaining notes are on the crystal's structure and ground state.", "Nearly all the compounds of Po from which the hull is built are copies of like elements' compounds, so a missing competing phase is likelier than usual."], "caution": "The crystal's structure or ground state is in some doubt; see the notes after the results.", "values": {"mean_charges_e": {"K": 0.83, "Na": 0.86, "Li": 0.88, "Po": 2.89, "O": -1.33}, "charges_of_unlike_sites_e": {"O1": -1.29, "O2": -1.35, "O3": -1.34, "O4": -1.29, "O5": -1.35, "O6": -1.34}, "mean_basin_volumes_Å3": {"K": 19.6, "Na": 8.5, "Li": 3.0, "Po": 12.1, "O": 17.4}}, "structure": {"cell": {"a": 9.375, "b": 12.085, "c": 6.917, "beta": 93.33}, "sites": [["K", "4a", 0, 0.0182, 0], ["K", "4a", 0.1456, 0.4578, 0.5365], ["K", "4a", 0.3279, 0.0493, 0.3426], ["Na", "4a", 0.0442, 0.2712, 0.8835], ["Na", "4a", 0.2416, 0.287, 0.1876], ["Li", "4a", 0.1342, 0.2172, 0.5335], ["Po", "4a", 0.386, 0.2423, 0.7836], ["O", "4a", 0.0045, 0.3843, 0.1779], ["O", "4a", 0.0684, 0.1593, 0.2855], ["O", "4a", 0.2024, 0.1431, 0.7686], ["O", "4a", 0.2687, 0.3712, 0.8849], ["O", "4a", 0.3276, 0.2886, 0.5007], ["O", "4a", 0.4469, 0.1989, 0.0669]], "relaxed_in": "r²SCAN", "starting_structure": "a guess, made by putting other elements into another crystal's structure, with its cell estimated from like compounds, by learned potentials and a fit to DFT's volumes"}, "ground_state": {"method": "r²SCAN", "program": "our DFT code", "energy_above_hull_meV_per_atom": 0, "magnetic_order": "none"}, "notes_on_the_results": {"notes": ["The remaining notes are on the crystal's structure and ground state.", "Spin–orbit coupling narrows the gap in r²SCAN little, if at all. In our tests on such compounds of Pb, Bi or Po, that gap was typically 20 to 30% narrower than HSE06's, which may itself be too wide."]}, "run_times": {"this_property": ["Our DFT code, r²SCAN single point with Bader charges (26 atoms, 96 k-points): 40 s on 16 vCPUs (Intel Xeon)."]}}